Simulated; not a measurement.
{"formula": "ZrVAt6", "space_group": "P-31m", "property": "band gap", "method": {"name": "HSE06, without phonons or spin–orbit coupling", "program": "dft", "known_error": "In our tests on 44 magnetic insulators of 3d metals, HSE06 missed the measured gap, mostly an edge of absorption, by 0.7 eV on average, and was usually too wide."}, "notes": ["Whether the gap is direct is judged in the zone of the magnetic cell, which is twice as large as the crystal's primitive cell and folds its bands.", "HSE06 can hold up moments and open a false gap in a compound that is really a metal, as many with one d electron or a mixed valence are.", "HSE06 with spin–orbit coupling isn't set up here for magnets.", "Spin–orbit coupling, which is left out, may change this gap.", "The remaining notes are on the crystal's structure and ground state.", "Nearly all the compounds of At from which the hull is built are copies of like elements' compounds, so a missing competing phase is likelier than usual.", "Spin–orbit coupling, left out unless a result names it, is strong in At. In our r²SCAN tests it raised four astatides' formation energies by 0.2 eV per At atom, lowered KAtF₄'s by as much, and narrowed the astatides' gaps by up to 0.9 eV.", "The ground state's band edges weren't searched for again with spin–orbit coupling, so its gap with that may be too wide. The ground state's two gaps alone don't show whether spin–orbit coupling has inverted the bands.", "r²SCAN+rVV10 can choose the wrong magnetic order, or give one to a crystal that really has none."], "values": {"band_gap_eV": 1.9, "gap_type": "indirect", "least_direct_gap_eV": 2.01, "band_gap_with_spin_orbit_eV": null}, "structure": {"cell": {"a": 7.364, "c": 6.828}, "sites": [["Zr", "1a", 0, 0, 0], ["V", "1b", 0, 0, 0.5], ["At", "6k", 0.325, 0, 0.2548]], "relaxed_in": "r²SCAN+rVV10", "starting_structure": "a guess, made by putting other elements into another crystal's structure, with its cell estimated from like compounds, by learned potentials and a fit to DFT's volumes"}, "ground_state": {"method": "r²SCAN+rVV10", "program": "dft", "energy_above_hull_meV_per_atom": 0, "band_gap_eV": 1.14, "band_gap_with_spin_orbit_eV": 0.59, "magnetic_order": "antiferromagnetic"}, "run_times": {"this_property": ["HSE06 single point with band energies (16 atoms, 12 k-points, bands at 3 k-points, spin-polarised): 2.3 min on 32 vCPUs (Intel Xeon)."]}}